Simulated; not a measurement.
{"series": "The midpoint of the slip by 1/2[1 -1 1] on (1 1 0) in bcc Mo with a guest on a twelfth of the sites of Mo", "what_changes": "the guest", "about": "These values are gathered from the members' own records, and the series may have further members that aren't given here. A pair of members is compared in the methods that have both. The methods disagree on it if two put it in opposite orders, each by more than any stated margin, and it's otherwise too close to tell if one is within that margin. Signs are counted likewise. A percentage is null where the mean size is within the margin. Agreement between methods doesn't show that they're right.", "quantities": [{"quantity": "the fault's energy, in mJ/m²", "methods_and_checks": ["r²SCAN relaxed a member in the DFT code, with plane waves and PAW, and any other functional is a single point on that structure, scaled to its own volume but for HSE06 and TASK. The energy of slip hasn't been checked against measurements."], "members": [{"member": "none", "r2SCAN": 1560.0, "PBEsol": 1492.0, "RPBE": 1377.0}, {"member": "Ti", "note": "Its 3 quasirandom cells span 4.1 mJ/m².", "r2SCAN": 1611.0, "PBEsol": 1571.0, "RPBE": 1439.0}, {"member": "Nb", "note": "Its 3 quasirandom cells span 0.6 mJ/m².", "r2SCAN": 1599.0, "PBEsol": 1547.0, "RPBE": 1422.0}], "agreement": {"margin": 3.0, "all methods": {"on_each_member's_sign": {"agree": 3, "disagree": 0}, "on_each_pair's_order": {"agree": 3, "disagree": 0}}, "PBEsol against r2SCAN": {"on_each_member's_sign": {"agree": 3, "disagree": 0}, "on_each_pair's_order": {"agree": 3, "disagree": 0}, "mean_difference": -53.3, "mean_absolute_difference_as_percent_of_the_mean_size": 3.4, "mean_absolute_difference_in_changes_between_members_as_percent_of_their_mean_size": 54.9}, "RPBE against r2SCAN": {"on_each_member's_sign": {"agree": 3, "disagree": 0}, "on_each_pair's_order": {"agree": 3, "disagree": 0}, "mean_difference": -177.0, "mean_absolute_difference_as_percent_of_the_mean_size": 11.2, "mean_absolute_difference_in_changes_between_members_as_percent_of_their_mean_size": 21.6}}}]}